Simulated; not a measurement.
{"formula": "Ag2ZnGeSe4", "space_group": "I-4", "property": "quasiparticle band gap", "method": {"name": "G₀W₀ from r²SCAN with the DFT code's correction for the incomplete basis, without phonons or spin–orbit coupling, but for the values that name the coupling", "program": "The DFT code, with the basis correction from", "known_error": "In our tests on 29 compounds of Ag, G₀W₀ from r²SCAN with the basis correction and the self-energy's diagonal alone missed 16 measured band gaps by 0.2 eV on average (by 7% in the median) and by 0.4 at worst, and was too wide in 4 and too narrow in 12. It lay from 0.27 eV below to 0.70 eV above the 13 measured optical gaps, which excitons can lower, and differed from them by 9% in the median. Spin–orbit coupling was included in those tests."}, "notes": ["For the gap with spin–orbit coupling, each band edge is moved as the coupling moves it in r²SCAN."], "values": {"band_gap_eV": 1.46, "gap_type": "direct", "valence_top_at": "Γ", "conduction_bottom_at": "Γ", "least_direct_gap_eV": 1.46, "numerical_error_eV": 0.25, "quasiparticle_weight_at_valence_top": 0.75, "quasiparticle_weight_at_conduction_bottom": 0.78, "gap_between_the_same_states_in_r²SCAN_eV": 0.68, "gap_between_the_same_states_with_bare_exchange_eV": 6.7, "band_gap_with_spin_orbit_eV": 1.43, "least_direct_gap_with_spin_orbit_eV": 1.43}, "structure": {"cell": {"a": 6.005, "c": 11.012}, "sites": [["Ag", "2a", 0, 0, 0], ["Ag", "2c", 0, 0.5, 0.25], ["Zn", "2b", 0, 0, 0.5], ["Ge", "2d", 0, 0.5, 0.75], ["Se", "8g", 0.2171, 0.2576, 0.6261]], "relaxed_in": "r²SCAN", "starting_structure": "a guess, made by putting other elements into another crystal's structure, and relaxing or resizing it with learned potentials"}, "ground_state": {"method": "r²SCAN", "program": "dft", "energy_above_hull_meV_per_atom": 0, "band_gap_eV": 0.68, "magnetic_order": "none"}, "notes_on_the_results": {"notes": ["On 128 k-points, with the screening and the empty bands cut off at 100 eV, G₀W₀'s gap is an unconverged 1.22 eV between the final edge states. Extrapolating the mesh, from 64 and 128 points, changes that by +0.04 eV. The DFT code's own correction for the incomplete basis, taken from two further runs on that finer mesh, one without it and one with it and with the program's own choice of bands and screening cutoff, changes it by +0.20 eV. The numerical error is about ±0.25 eV, mostly from the basis. The basis's share of that error isn't measured for this crystal, but is taken as 40% of the correction, and at least 0.25 eV.", "The compact d levels of Ag and Zn converge very slowly with the basis in GW, so where they form a band edge, the gap rests on the DFT code's correction for that basis, and may be off by a few tenths of an eV. Its accuracy isn't established for Zn, where the error may be larger.", "As is usual, this G₀W₀ takes only the self-energy's diagonal, and linearises the quasiparticle equation. The weights Z are from the runs without the basis correction.", "The DFT code gives the quasiparticle levels and their correction for the basis, and our own scripts extrapolate them in k-points and interpolate them onto a denser mesh of k-points."]}, "run_times": {"this_property": ["G₀W₀@r²SCAN quasiparticle energies with their ground state (8 atoms, 32 k-points, 515 bands, 100 eV screening cutoff): 53 s on 4 vCPUs (AMD EPYC).", "G₀W₀@r²SCAN quasiparticle energies with their ground state (8 atoms, 4×4×4 k-mesh, 515 bands, 100 eV screening cutoff): 26 s on 16 vCPUs (AMD EPYC).", "G₀W₀@r²SCAN quasiparticle energies with their ground state (8 atoms, 128 k-points, 515 bands, 100 eV screening cutoff): 38 s on 60 vCPUs (AMD EPYC).", "r²SCAN single point with band energies, 3 runs (8 atoms, 5×5×5 k-mesh): from 14 s (bands at 1 k-point) to 18 s (bands at 12 k-points) on 4 vCPUs (AMD EPYC), summing to 48 s.", "G₀W₀@r²SCAN quasiparticle energies without the basis correction, with their ground state (8 atoms, 128 k-points, 515 bands, 100 eV screening cutoff): 4.6 min on 4 vCPUs (Intel Xeon).", "G₀W₀@r²SCAN quasiparticle energies with the basis correction, with their ground state (8 atoms, 128 k-points, 331 bands, 100 eV screening cutoff): 4.2 min on 4 vCPUs (Intel Xeon).", "r²SCAN+SOC single point with band energies (8 atoms, 75 k-points, with a search for the band edges over many further k-points): 25 s on 16 vCPUs (AMD EPYC).", "Together these used 93 vCPU-minutes."]}}